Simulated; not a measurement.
{"formula": "PbSn2Po3", "space_group": "Immm", "property": "plasma frequency and Fermi velocity", "method": {"name": "r²SCAN+rVV10", "program": "The DFT code and BoltzTraP2 26.3.1", "known_error": "In our tests on 28 metals, its plasma frequencies missed the measured ones by 13% in the median and were mostly too high, most of all in the magnets Fe and FeSn, at 1.7 and 2.6 times the measured."}, "notes": ["The remaining notes are on the crystal's structure and ground state.", "Nearly all the compounds of Po from which the hull is built are copies of like elements' compounds, so a missing competing phase is likelier than usual."], "caution": "Some of these results are doubtful; see the notes after them.", "structure": {"cell": {"a": 4.608, "b": 6.53, "c": 13.835}, "sites": [["Pb", "2a", 0, 0, 0], ["Sn", "4i", 0, 0, 0.3349], ["Po", "2d", 0.5, 0, 0.5], ["Po", "4j", 0.5, 0, 0.1712]], "relaxed_in": "r²SCAN+rVV10", "starting_structure": "a guess, made by putting other elements into another crystal's structure, with its cell estimated from like compounds, by learned potentials and a fit to DFT's volumes"}, "values": {"plasma_frequency_eV": null, "rms_fermi_velocity_1e5_m_per_s": null, "resistivity_times_mean_free_path_1e-16_ohm_m2": null}, "ground_state": {"method": "r²SCAN+rVV10", "program": "dft", "energy_above_hull_meV_per_atom": 8, "magnetic_order": "none"}, "notes_on_the_results": {"notes": ["The sums over the Fermi surface are at 300 K, without spin–orbit coupling. The plasma frequency is Drude's, unscreened. All electrons are taken to have one mean free path λ, which isn't calculated. Correlations that make electrons heavier are left out. The figures below failed a check, so they are only a guide, and aren't given as values.", "The plasma frequency is 0.27 eV along b, 0.26 along c and 0.25 along a, with a root mean square of 0.26. The root-mean-square velocity is 4.24 × 10⁵ m/s. On their own k-mesh, these sums have 0.005 states per eV and atom at the Fermi level.", "The resistivity times λ is 3200 × 10⁻¹⁶ Ω m² along b, 3300 along c and 3500 along a, with a harmonic mean of 3300. A product of over 999 isn't given as a value, since it is only rough, and the k-mesh's noise can make it far too low.", "With under 0.02 states per eV and atom at the Fermi level the sums are unsure, since the k-meshes may miss or misjudge such small pockets of carriers. The valence and conduction bands overlap by next to nothing, if at all, so the number of carriers depends strongly on the temperature.", "These figures aren't settled: between the two densest k-meshes that were used, the lowest, the middle and the highest plasma frequency differ by 0.02, 0.02 and 0.02 eV, and their root mean square by 8%.", "These figures fail our check of the slopes at some points, where the interpolated ones are about 11% too shallow.", "The remaining notes are on the crystal's structure and ground state.", "The ground state's bands, in r²SCAN+rVV10, touch or overlap only slightly, and that functional can close a real gap."]}, "run_times": {"this_property": ["r²SCAN+rVV10 single point with band energies (6 atoms, 120 k-points, bands at 66 k-points): 48 s on 4 vCPUs (Intel Xeon).", "r²SCAN+rVV10 single point with band energies, 14 runs (6 atoms, 120 k-points): from 19 s (bands at 159 k-points) to 3.0 min (bands at 2,446 k-points) on 16 vCPUs (Intel Xeon), summing to 18 min.", "BoltzTraP2, band interpolation and Boltzmann transport, 4 runs (6 atoms): from 4 s (3 bands, 66 irreducible k-points) to 9 s (4 bands, 1,178 irreducible k-points) on 4 vCPUs (AMD EPYC), summing to 24 s.", "BoltzTraP2, band interpolation and Boltzmann transport, 2 runs (6 atoms, 4 bands): 31 s (3,306 irreducible k-points) and 5.1 min (9,786 irreducible k-points) on 32 vCPUs.", "Together these used 7.9 vCPU-hours."]}}